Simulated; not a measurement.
{"series": "Core-level shifts of the host's atoms around a guest on a site of Si next to S on a site of C in 4H-SiC", "what_changes": "the guest and the charge, and with them at times the shape or the kind of site", "about": "These values are gathered from the members' own records, and the series may have further members that aren't given here. A pair of members is compared in the methods that have both. The methods disagree on it if two put it in opposite orders, each by more than any stated margin, and it's otherwise too close to tell if one is within that margin. Signs are counted likewise. A percentage is null where the mean size is within the margin. Agreement between methods doesn't show that they're right.", "quantities": [{"quantity": "the C 1s shift of any C that is bonded to H, or else of the defect's own C, or else of the one whose bonds it changes most, or if our count of bonds finds none, of the one within 5.5 Å that has the largest initial-state shift, against its own site in the perfect crystal (or, if it's on none, the mean of the sites), in eV", "methods_and_checks": ["Each is a ΔSCF shift in VASP, with a whole core hole, on r²SCAN's structure in a cell of 160 sites, and is positive for a higher binding energy. A small v is a vacancy. This method missed its lab check: r²SCAN's shifts of hosts' atoms were a mean 56% off those measured for the same bonds at surfaces, at interfaces and in films, mostly too large at charged defects and too small at neutral ones, and its shifts of guests were 89% off. That of Si–H in silicon had the wrong sign, and no metal's line was checked."], "members": [{"member": "As_Si–S_C(+1)", "note": "The C is on or near a site of its own, 1.9 Å from the nearest part of the defect, and has 3 Si at 1.86 to 1.92 Å and 1 As at 1.92 Å. The site of Si that holds As is of kind 2 of 2, which has 4 C at 1.89 to 1.90 Å in the perfect crystal. The site of C that holds S is of kind 1 of 2, which has 4 Si at 1.88 to 1.90 Å in the perfect crystal.", "r²SCAN": 0.6, "HSE06": 0.62, "PBEsol": 0.59}, {"member": "Ga_Si–S_C(+1)", "note": "The C is on or near a site of its own, 1.9 Å from the nearest part of the defect, and has 3 Si at 1.85 to 1.86 Å and 1 Ga at 1.95 Å. The site of Si that holds Ga is of kind 2 of 2, which has 4 C at 1.89 to 1.90 Å in the perfect crystal. The site of C that holds S is of kind 2 of 2, which has 4 Si at 1.89 Å in the perfect crystal.", "r²SCAN": -0.05, "HSE06": -0.06, "PBEsol": -0.01}, {"member": "Mg_Si–S_C(0)", "note": "The C is on or near a site of its own, 2.0 Å from the nearest part of the defect, and has 3 Si at 1.81 to 1.83 Å and 1 Mg at 2.03 Å. The site of Si that holds Mg is of kind 1 of 2, which has 4 C at 1.88 to 1.89 Å in the perfect crystal. The site of C that holds S is of kind 2 of 2, which has 4 Si at 1.89 Å in the perfect crystal.", "r²SCAN": -1.29, "HSE06": -1.31, "PBEsol": -1.21}, {"member": "P_Si–S_C(+1)", "note": "The C is on or near a site of its own, 1.8 Å from the nearest part of the defect, and has 1 P at 1.81 Å and 3 Si at 1.89 to 1.91 Å. The site of Si that holds P is of kind 1 of 2, which has 4 C at 1.88 to 1.89 Å in the perfect crystal. The site of C that holds S is of kind 1 of 2, which has 4 Si at 1.88 to 1.90 Å in the perfect crystal.", "r²SCAN": 0.83, "HSE06": 0.83, "PBEsol": 0.82}], "agreement": {"margin": 0.1, "all methods": {"on_each_member's_sign": {"agree": 3, "disagree": 0, "too_close_to_tell": 1}, "on_each_pair's_order": {"agree": 6, "disagree": 0}}, "HSE06 against r²SCAN": {"on_each_member's_sign": {"agree": 3, "disagree": 0, "too_close_to_tell": 1}, "on_each_pair's_order": {"agree": 6, "disagree": 0}, "mean_difference": -0.0025, "mean_absolute_difference_as_percent_of_the_mean_size": 1.8, "mean_absolute_difference_in_changes_between_members_as_percent_of_their_mean_size": 1.9}, "PBEsol against r²SCAN": {"on_each_member's_sign": {"agree": 3, "disagree": 0, "too_close_to_tell": 1}, "on_each_pair's_order": {"agree": 6, "disagree": 0}, "mean_difference": 0.025, "mean_absolute_difference_as_percent_of_the_mean_size": 5.1, "mean_absolute_difference_in_changes_between_members_as_percent_of_their_mean_size": 4.6}}}, {"quantity": "the Si 2p shift of the defect's own Si, or else of the one whose bonds it changes most, or if our count of bonds finds none, of the one within 5.5 Å that has the largest initial-state shift, against its own site in the perfect crystal (or, if it's on none, the mean of the sites), in eV", "methods_and_checks": ["Each is a ΔSCF shift in VASP, with a whole core hole, on r²SCAN's structure in a cell of 160 sites, and is positive for a higher binding energy. A small v is a vacancy. This method missed its lab check: r²SCAN's shifts of hosts' atoms were a mean 56% off those measured for the same bonds at surfaces, at interfaces and in films, mostly too large at charged defects and too small at neutral ones, and its shifts of guests were 89% off. That of Si–H in silicon had the wrong sign, and no metal's line was checked. In our tests on a few gas molecules, the frozen core of this PAW file for Si made Si 2p shifts about 10% larger than all-electron ΔSCF's in PySCF with bonds to F or Cl, and about 20% with bonds to O."], "members": [{"member": "B_Si–S_C(+1)", "note": "The Si is on or near a site of its own, 2.2 Å from the nearest part of the defect, and has 3 C at 1.84 Å and 1 S at 2.18 Å. The site of Si that holds B is of kind 1 of 2, which has 4 C at 1.88 to 1.89 Å in the perfect crystal. The site of C that holds S is of kind 1 of 2, which has 4 Si at 1.88 to 1.90 Å in the perfect crystal.", "r²SCAN": 0.92, "HSE06": 0.96, "PBEsol": 0.87}, {"member": "Be_Si–S_C(0)", "note": "The Si is on or near a site of its own, 2.2 Å from the nearest part of the defect, and has 3 C at 1.84 Å and 1 S at 2.17 Å. The site of C that holds S is of kind 2 of 2, which has 4 Si at 1.89 Å in the perfect crystal. The site of Si that holds Be is of kind 2 of 2, which has 4 C at 1.89 to 1.90 Å in the perfect crystal. Another Si's initial-state shift in r²SCAN is the other way, -0.33 eV against this one's +0.60.", "r²SCAN": 0.59, "HSE06": 0.62, "PBEsol": 0.54}], "agreement": {"margin": 0.1, "all methods": {"on_each_member's_sign": {"agree": 2, "disagree": 0}, "on_each_pair's_order": {"agree": 1, "disagree": 0}}, "HSE06 against r²SCAN": {"on_each_member's_sign": {"agree": 2, "disagree": 0}, "on_each_pair's_order": {"agree": 1, "disagree": 0}, "mean_difference": 0.035, "mean_absolute_difference_as_percent_of_the_mean_size": 4.6, "mean_absolute_difference_in_changes_between_members_as_percent_of_their_mean_size": 3.0}, "PBEsol against r²SCAN": {"on_each_member's_sign": {"agree": 2, "disagree": 0}, "on_each_pair's_order": {"agree": 1, "disagree": 0}, "mean_difference": -0.05, "mean_absolute_difference_as_percent_of_the_mean_size": 6.6, "mean_absolute_difference_in_changes_between_members_as_percent_of_their_mean_size": 0.0}}}]}